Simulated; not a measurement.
{"formula": "SiAs", "space_group": "Cmc2_1", "property": "orbital make-up of the electronic states", "method": {"name": "r²SCAN+rVV10, with Löwdin's projections of the states", "program": "our DFT code", "known_error": "In our tests on 61 crystals, our DFT code and VASP agreed within 0.05 eV on a centre and 1 point on a share nine times in ten, but another choice of orbitals often changes a share by 10 to 60% of itself, and typically moves a centre by 0.1 eV, or by 0.3 for an early metal's d and 0.7 for a metal's p."}, "notes": ["Our DFT code projects the states on free atoms' orbitals, made orthogonal by Löwdin's method, and our own script averages over energy, so counts and shares are approximate.", "A shell's centre is the mean energy of the middle 80% of its filled states, over all its element's atoms, and its marks are the means around their 10% and 90% points. Its count includes its share of the bonds, so a formally empty shell has one too.", "Energies are from the valence-band top, and states are counted down to −17 eV. A shell may have gaps between its marks, so its centre is a mean and needn't be a level. Weight in a distant band can pull a mark far out, and the centre too.", "The shares of the highest filled and the lowest empty state are means over any states that are degenerate with them. Those within 0.3 eV can differ, since a flatter band nearby can outweigh that state.", "The rest of the states lies in shells that aren't named, such as most elements' outer s, or in no orbital, as between the atoms.", "The remaining notes are on the crystal's structure and ground state.", "The gap in r²SCAN+rVV10 is typically 20 to 30% too narrow, by our tests."], "structure": {"cell": {"a": 3.664, "b": 21.223, "c": 14.201}, "sites": [["Si", "4a", 0, 0.0619, 0], ["Si", "4a", 0, 0.1684, 0.0415], ["Si", "4a", 0, 0.2037, 0.6096], ["Si", "4a", 0, 0.2062, 0.4454], ["Si", "4a", 0, 0.434, 0.9318], ["Si", "4a", 0, 0.4365, 0.0961], ["As", "4a", 0, 0.0011, 0.1432], ["As", "4a", 0, 0.1134, 0.3521], ["As", "4a", 0, 0.2293, 0.8984], ["As", "4a", 0, 0.3129, 0.6458], ["As", "4a", 0, 0.3437, 0.1893], ["As", "4a", 0, 0.4569, 0.3956]], "relaxed_in": "r²SCAN+rVV10", "starting_structure": "a guess, made by putting other elements into another crystal's structure, and relaxing or resizing it with learned potentials"}, "values": {"filled_shells": {"Si 3p": {"electrons_per_atom": 2.6, "centre_eV": null, "lower_mark_eV": null, "upper_mark_eV": -1.3}, "As 4s": {"electrons_per_atom": 1.7, "centre_eV": -10.32, "lower_mark_eV": -12.9, "upper_mark_eV": -3.4}, "As 4p": {"electrons_per_atom": 3.5, "centre_eV": -2.98, "lower_mark_eV": -7.1, "upper_mark_eV": -1.0}}, "shares_within_0.3_eV_of_the_valence_band_top_percent": {"As 4p": 59, "Si 3p": 26, "As 4s": 8, "the rest": 7}, "shares_within_0.3_eV_of_the_conduction_band_bottom_percent": {"Si 3p": 39, "As 4p": 30, "As 4s": 9, "the rest": 22}, "shares_of_the_highest_filled_state_percent": {"As 4p": 56, "Si 3p": 27, "As 4s": 8, "the rest": 9}, "shares_of_the_lowest_empty_state_percent": {"Si 3p": 46, "As 4p": 29, "As 4s": 11, "the rest": 15}}, "ground_state": {"method": "r²SCAN+rVV10", "program": "our DFT code", "energy_above_hull_meV_per_atom": 0, "magnetic_order": "none"}, "notes_on_the_results": {"notes": ["Part of Si 3p lies far down, among the s bands, which pull its lower mark down to −11.2 eV, and can pull its centre too, which comes out at −4.35 eV, so neither is given as a value."]}, "run_times": {"this_property": ["Our DFT code, r²SCAN+rVV10 single point with density of states (24 atoms, 147 k-points, 900-point k-mesh for the density of states): 3.8 min on 16 vCPUs (AMD EPYC)."]}}